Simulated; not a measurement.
{"series": "Adsorption of the hydrides of Si, P, S and Cl on hydroxylated hexagonal La₂O₃(0001), with 10.0 OH per nm²", "what_changes": "the element", "about": "These values are gathered from the members' own records, and the series may have further members that aren't given here. A pair of members is compared in the methods that have both. The methods disagree on it if two put it in opposite orders, each by more than any stated margin, and it's otherwise too close to tell if one is within that margin. Signs are counted likewise. A percentage is null where the mean size is within the margin. Agreement between methods doesn't show that they're right.", "quantities": [{"quantity": "adsorption energy, in eV", "methods_and_checks": ["Plane-wave PAW DFT, with one adsorbate in a periodic slab's cell. A learned potential proposed the poses, r²SCAN+rVV10 relaxed the best, and the other functionals took its lowest structure, which they relaxed again on metals and left as it was elsewhere, so another form may be lower in them. Each value is for the lowest structure found in which the adsorbate stays whole, counted from the clean slab and the free adsorbate, and is negative for binding. A member that reacted in every start, or in effect in its lowest structure, is missing. Reactions weren't searched for and no barrier was calculated, so a member with no remark on a lower product may be only metastable too. Members can also differ in their cell, as each one's coverage shows, and unlike surfaces in their slab's thickness and in how fully they're ended."], "members": [{"member": "SiH4", "note": "0.8 per nm²; Si bonded to the surface's O at 1.94 Å; counted from a metastable form of the clean slab; its class is unchecked against measurements", "r²SCAN+rVV10": -0.39, "rev-vdW-DF2": -0.25, "RPBE-D3": -0.23, "HSE06-D3": -0.56, "ωB97M-V": -0.38}, {"member": "PH3", "note": "0.8 per nm²; P bonded to the surface's La at 3.36 Å, with 1 La–O bond of the slab opened; counted from a metastable form of the clean slab; its class is unchecked against measurements", "r²SCAN+rVV10": -0.39, "rev-vdW-DF2": -0.32, "RPBE-D3": -0.34, "HSE06-D3": -0.5, "ωB97M-V": -0.37}, {"member": "H2S", "note": "0.8 per nm²; S partly bonded to the surface's La at 3.58 Å, hydrogen-bonded; counted from a metastable form of the clean slab; the search also met a lower product of a reaction, at -1.32 eV in r²SCAN+rVV10; its class is unchecked against measurements", "r²SCAN+rVV10": -0.54, "rev-vdW-DF2": -0.46, "RPBE-D3": -0.43, "HSE06-D3": -0.61, "ωB97M-V": -0.43}, {"member": "HCl", "note": "0.8 per nm²; no bond to the surface; counted from a metastable form of the clean slab; the search also met a lower product of a reaction, at -2.22 eV in r²SCAN+rVV10; its class is unchecked against measurements", "r²SCAN+rVV10": -0.19, "rev-vdW-DF2": -0.16, "RPBE-D3": -0.19, "HSE06-D3": -0.22, "ωB97M-V": -0.17}], "agreement": {"margin": 0.05, "all methods": {"on_each_member's_sign": {"agree": 4, "disagree": 0}, "on_each_pair's_order": {"agree": 3, "disagree": 1, "too_close_to_tell": 2}}, "rev-vdW-DF2 against r²SCAN+rVV10": {"on_each_member's_sign": {"agree": 4, "disagree": 0}, "on_each_pair's_order": {"agree": 5, "disagree": 0, "too_close_to_tell": 1}, "mean_difference": 0.08, "mean_absolute_difference_as_percent_of_the_mean_size": 21.2, "mean_absolute_difference_in_changes_between_members_as_percent_of_their_mean_size": 32.4}, "RPBE-D3 against r²SCAN+rVV10": {"on_each_member's_sign": {"agree": 4, "disagree": 0}, "on_each_pair's_order": {"agree": 4, "disagree": 0, "too_close_to_tell": 2}, "mean_difference": 0.08, "mean_absolute_difference_as_percent_of_the_mean_size": 21.2, "mean_absolute_difference_in_changes_between_members_as_percent_of_their_mean_size": 51.4}, "HSE06-D3 against r²SCAN+rVV10": {"on_each_member's_sign": {"agree": 4, "disagree": 0}, "on_each_pair's_order": {"agree": 4, "disagree": 0, "too_close_to_tell": 2}, "mean_difference": -0.095, "mean_absolute_difference_as_percent_of_the_mean_size": 25.2, "mean_absolute_difference_in_changes_between_members_as_percent_of_their_mean_size": 43.8}, "ωB97M-V against r²SCAN+rVV10": {"on_each_member's_sign": {"agree": 4, "disagree": 0}, "on_each_pair's_order": {"agree": 4, "disagree": 0, "too_close_to_tell": 2}, "mean_difference": 0.04, "mean_absolute_difference_as_percent_of_the_mean_size": 10.6, "mean_absolute_difference_in_changes_between_members_as_percent_of_their_mean_size": 28.6}}}]}